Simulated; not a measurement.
{"formula": "Ba4RhSbO8", "space_group": "Cmmm", "property": "infrared spectrum", "method": {"name": "r²SCAN, from the harmonic vibrations at Γ and the Born charges", "program": "dft", "known_error": "In our tests of r²SCAN on 200 measured infrared and Raman lines of 41 crystals, half of the frequencies were within 1.6% and nine in ten within 7%, soft ones worst, but no intensity was compared with a measurement."}, "notes": ["By symmetry, the optical modes are 6Ag + 5B1g + 2B2g + 5B3g, seen in Raman spectra alone; 7B1u + 6B2u + 7B3u, seen in infrared spectra alone; and Au, seen in neither.", "Only a few kinds of bond are examined in naming a mode's motion, so it may also stretch others.", "The lines are at their harmonic, transverse frequencies. Stability away from Γ wasn't calculated. Intensities are areas, averaged over directions and for a mole of the formula as it's written. A relative one has the largest as 100, and is null where symmetry forbids the line. Brackets give the direction of the field that is absorbed. Only the main shares of the kinetic energy are given.", "The values leave out spin–orbit coupling."], "caution": "Some of these results are doubtful; see the notes after them.", "values": {"infrared_active_lines": 20, "strongest_line_cm-1": 593, "its_intensity_km_per_mol": 1725, "total_intensity_km_per_mol": 11050, "highest_polar_longitudinal_frequency_cm-1": 691, "lines": [{"frequency_cm-1": 82, "symmetry": "B3g", "relative_intensity": null, "raman_active": true, "kinetic_energy": "Ba 96%"}, {"frequency_cm-1": 90, "symmetry": "B1g", "relative_intensity": null, "raman_active": true, "kinetic_energy": "Ba 97%"}, {"frequency_cm-1": 95, "symmetry": "B3u (∥ a)", "relative_intensity": 2, "raman_active": false, "kinetic_energy": "Ba 87%"}, {"frequency_cm-1": 107, "symmetry": "B1u (∥ c)", "relative_intensity": 7, "raman_active": false, "kinetic_energy": "Ba 74%"}, {"frequency_cm-1": 108, "symmetry": "B2u (∥ b)", "relative_intensity": 0, "raman_active": false, "kinetic_energy": "Ba 98%"}, {"frequency_cm-1": 115, "symmetry": "B3g", "relative_intensity": null, "raman_active": true, "kinetic_energy": "Ba 98%"}, {"frequency_cm-1": 119, "symmetry": "B1g", "relative_intensity": null, "raman_active": true, "kinetic_energy": "Ba 84%, O 16%"}, {"frequency_cm-1": 120, "symmetry": "B2g", "relative_intensity": null, "raman_active": true, "kinetic_energy": "O 100%"}, {"frequency_cm-1": 126, "symmetry": "Ag", "relative_intensity": null, "raman_active": true, "kinetic_energy": "Ba 100%"}, {"frequency_cm-1": 137, "symmetry": "B3u (∥ a)", "relative_intensity": 20, "raman_active": false, "kinetic_energy": "Ba 46%, Rh 29%, O 16%"}, {"frequency_cm-1": 138, "symmetry": "B3g", "relative_intensity": null, "raman_active": true, "kinetic_energy": "O 95%"}, {"frequency_cm-1": 144, "symmetry": "B1u (∥ c)", "relative_intensity": 15, "raman_active": false, "kinetic_energy": "Ba 62%, Rh 21%"}, {"frequency_cm-1": 157, "symmetry": "Ag", "relative_intensity": null, "raman_active": true, "kinetic_energy": "Ba 100%"}, {"frequency_cm-1": 158, "symmetry": "B2u (∥ b)", "relative_intensity": 27, "raman_active": false, "kinetic_energy": "Ba 39%, Rh 25%, Sb 19%"}, {"frequency_cm-1": 167, "symmetry": "B1g", "relative_intensity": null, "raman_active": true, "kinetic_energy": "O 82%, Ba 18%"}, {"frequency_cm-1": 214, "symmetry": "B2u (∥ b)", "relative_intensity": 1, "raman_active": false, "kinetic_energy": "Rh 41%, Sb 39%, O 18%"}, {"frequency_cm-1": 218, "symmetry": "B3u (∥ a)", "relative_intensity": 0, "raman_active": false, "kinetic_energy": "O 60%, Sb 21%"}, {"frequency_cm-1": 219, "symmetry": "B3g", "relative_intensity": null, "raman_active": true, "kinetic_energy": "O 100%"}, {"frequency_cm-1": 227, "symmetry": "B1u (∥ c)", "relative_intensity": 0, "raman_active": false, "kinetic_energy": "O 54%, Sb 26%, Rh 19%"}, {"frequency_cm-1": 229, "symmetry": "B1g", "relative_intensity": null, "raman_active": true, "kinetic_energy": "O 99%"}, {"frequency_cm-1": 249, "symmetry": "Au", "relative_intensity": null, "raman_active": false, "kinetic_energy": "O 100%"}, {"frequency_cm-1": 257, "symmetry": "B1u (∥ c)", "relative_intensity": 0, "raman_active": false, "kinetic_energy": "O 99%"}, {"frequency_cm-1": 258, "symmetry": "B3u (∥ a)", "relative_intensity": 1, "raman_active": false, "kinetic_energy": "O 99%"}, {"frequency_cm-1": 294, "symmetry": "B3u (∥ a)", "relative_intensity": 95, "raman_active": false, "kinetic_energy": "O 74%, Rh 19%"}, {"frequency_cm-1": 298, "symmetry": "B1u (∥ c)", "relative_intensity": 94, "raman_active": false, "kinetic_energy": "O 75%, Rh 20%"}, {"frequency_cm-1": 331, "symmetry": "B2u (∥ b)", "relative_intensity": 45, "raman_active": false, "kinetic_energy": "O 80%"}, {"frequency_cm-1": 332, "symmetry": "B3u (∥ a)", "relative_intensity": 13, "raman_active": false, "kinetic_energy": "O 41%, Sb 36%, Rh 21%"}, {"frequency_cm-1": 335, "symmetry": "B1g", "relative_intensity": null, "raman_active": true, "kinetic_energy": "O 100%"}, {"frequency_cm-1": 336, "symmetry": "B3g", "relative_intensity": null, "raman_active": true, "kinetic_energy": "O 100%"}, {"frequency_cm-1": 338, "symmetry": "B1u (∥ c)", "relative_intensity": 13, "raman_active": false, "kinetic_energy": "O 48%, Sb 30%, Rh 20%"}, {"frequency_cm-1": 355, "symmetry": "Ag", "relative_intensity": null, "raman_active": true, "kinetic_energy": "O 100%"}, {"frequency_cm-1": 408, "symmetry": "B2u (∥ b)", "relative_intensity": 66, "raman_active": false, "kinetic_energy": "O 84%", "motion": "stretches Rh–O"}, {"frequency_cm-1": 478, "symmetry": "Ag", "relative_intensity": null, "raman_active": true, "kinetic_energy": "O 100%", "motion": "stretches Rh–O"}, {"frequency_cm-1": 537, "symmetry": "Ag", "relative_intensity": null, "raman_active": true, "kinetic_energy": "O 100%", "motion": "stretches Sb–O"}, {"frequency_cm-1": 553, "symmetry": "B2u (∥ b)", "relative_intensity": 45, "raman_active": false, "kinetic_energy": "O 86%", "motion": "stretches Sb–O"}, {"frequency_cm-1": 593, "symmetry": "B1u (∥ c)", "relative_intensity": 100, "raman_active": false, "kinetic_energy": "O 93%", "motion": "stretches Sb–O and Rh–O"}, {"frequency_cm-1": 602, "symmetry": "B3u (∥ a)", "relative_intensity": 96, "raman_active": false, "kinetic_energy": "O 93%", "motion": "stretches Sb–O and Rh–O"}, {"frequency_cm-1": 623, "symmetry": "B2g", "relative_intensity": null, "raman_active": true, "kinetic_energy": "O 100%", "motion": "stretches Sb–O and Rh–O"}, {"frequency_cm-1": 740, "symmetry": "Ag", "relative_intensity": null, "raman_active": true, "kinetic_energy": "O 100%", "motion": "stretches Sb–O and Rh–O"}]}, "structure": {"cell": {"a": 5.76, "b": 13.321, "c": 5.76}, "sites": [["Ba", "4i", 0, 0.3535, 0], ["Ba", "4j", 0, 0.144, 0.5], ["Rh", "2a", 0, 0, 0], ["Sb", "2c", 0.5, 0, 0.5], ["O", "4i", 0, 0.158, 0], ["O", "4j", 0, 0.3509, 0.5], ["O", "8o", 0.2535, 0, 0.2576]], "relaxed_in": "r²SCAN", "starting_structure": "a guess, made by putting other elements into another crystal's structure, and relaxing or resizing it with learned potentials"}, "ground_state": {"method": "r²SCAN", "program": "dft", "energy_above_hull_meV_per_atom": 0, "magnetic_order": "none"}, "notes_on_the_results": {"notes": ["The second strongest line, at 602 cm⁻¹, is 96% as strong as the strongest, so a small error could make them change places.", "The Born charges, as means over directions and each element's atoms, are 2.76 for Ba, 2.59 for Rh, 5.41 for Sb and −2.38 for O. A line's dipole needn't follow from the mean Born charges, since their principal values run from 3.88 to 6.27 for Sb and from −4.02 to −1.42 for O.", "The remaining notes are on the crystal's structure and ground state.", "In our tests on compounds of Rh, Ir, Pd, Pt or Au with oxygen or a halogen, so narrow a gap in r²SCAN was typically 45 to 65% narrower than HSE06's, which may itself be too wide."]}, "run_times": {"this_property": ["r²SCAN DFPT Γ-point phonons, permittivity and Born charges with their ground state (14 atoms, 200 k-points, further k-points of its own for the field's response): 98 s on 16 vCPUs (AMD EPYC)."]}}